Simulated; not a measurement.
{"series": "Local modes of C_N–v_N in wurtzite AlN, by charge", "what_changes": "the charge", "about": "These values are gathered from the members' own records, and the series may have further members that aren't given here. A pair of members is compared in the methods that have both. The methods disagree on it if two put it in opposite orders, each by more than any stated margin, and it's otherwise too close to tell if one is within that margin. Signs are counted likewise. A percentage is null where the mean size is within the margin. Agreement between methods doesn't show that they're right.", "quantities": [{"quantity": "the harmonic wavenumber of the highest local vibrational mode of the defect's light atoms and their neighbours, in cm⁻¹", "methods_and_checks": ["Plane-wave PAW DFT in VASP, by finite displacements, in cells of 64 to 224 sites. Each method relaxes the defect itself, on one fixed lattice. A mode counts as local only outside the host's phonon bands, so a defect with none may still vibrate faster than one whose mode lies in a gap between them. Another method's value is for the mode that is highest in r²SCAN, though it may not be that method's own highest. It's r²SCAN's value times their ratio, which may be from a smaller cell or fewer k-points. A small v is a vacancy. For modes of heavier atoms, r²SCAN passed a check against 45 measured lines in semiconductors, with none in an oxide. It found no mode for one. Its harmonic values of the rest were 2.0% off on average and 9% at worst, and its changes between defects in one host were 8% off, with the right sign in 269 of the 270 that were over 3%. HSE06 was about 2% off, and PBEsol and RPBE 3 to 4% too low."], "members": [{"member": "0", "note": "In r²SCAN no such mode was found."}, {"member": "+1", "note": "In r²SCAN it lies 2% above the host's phonon bands, but so near them that the longest longitudinal optical waves, which the cell lacks, may reach it. The light atom with the largest share is C (70%), which is nearest to Al at 1.85 Å and Al at 1.90 Å.", "r²SCAN": 920.0, "HSE06": 922.0, "PBEsol": 891.0, "RPBE": 893.0}, {"member": "+2", "note": "In r²SCAN it lies 3% above the host's phonon bands, but so near them that the longest longitudinal optical waves, which the cell lacks, may reach it. The light atom with the largest share is C (64%), which is nearest to Al at 1.86 Å and Al at 1.89 Å.", "r²SCAN": 925.0, "HSE06": 928.0, "PBEsol": 900.0, "RPBE": 908.0}, {"member": "+3", "note": "In r²SCAN no such mode was found."}], "agreement": {"margin": 10.0, "all methods": {"on_each_member's_sign": {"agree": 2, "disagree": 0}, "on_each_pair's_order": {"agree": 0, "disagree": 0, "too_close_to_tell": 1}}, "HSE06 against r²SCAN": {"on_each_member's_sign": {"agree": 2, "disagree": 0}, "on_each_pair's_order": {"agree": 0, "disagree": 0, "too_close_to_tell": 1}, "mean_difference": 2.5, "mean_absolute_difference_as_percent_of_the_mean_size": 0.3, "mean_absolute_difference_in_changes_between_members_as_percent_of_their_mean_size": null}, "PBEsol against r²SCAN": {"on_each_member's_sign": {"agree": 2, "disagree": 0}, "on_each_pair's_order": {"agree": 0, "disagree": 0, "too_close_to_tell": 1}, "mean_difference": -27.0, "mean_absolute_difference_as_percent_of_the_mean_size": 2.9, "mean_absolute_difference_in_changes_between_members_as_percent_of_their_mean_size": null}, "RPBE against r²SCAN": {"on_each_member's_sign": {"agree": 2, "disagree": 0}, "on_each_pair's_order": {"agree": 0, "disagree": 0, "too_close_to_tell": 1}, "mean_difference": -22.0, "mean_absolute_difference_as_percent_of_the_mean_size": 2.4, "mean_absolute_difference_in_changes_between_members_as_percent_of_their_mean_size": null}}}]}